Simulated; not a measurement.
{"formula": "SrSO4", "space_group": "P2_1/c", "property": "Bader charges", "method": {"name": "r²SCAN, with Bader's analysis of the density", "program": "our DFT code", "known_error": "In our tests on over 100 crystals, our DFT code's and VASP's mean charges of an element differed by 0.01 e in the median, and by about 0.3 e at most, in perchlorates, where our DFT code's match a calculation with all the electrons."}, "notes": ["A Bader charge is not an oxidation state: in a salt it's usually smaller, and in an alloy it also counts how the atoms share the space.", "Our own script averages the atoms' charges, and gives any maximum of the density on a bond between two like atoms of a non-metal or metalloid to those atoms.", "The remaining notes are on the crystal's structure and ground state.", "The gap in r²SCAN is typically 20 to 30% too narrow, by our tests."], "values": {"mean_charges_e": {"Sr": 1.72, "S": 4.09, "O": -1.45}, "mean_basin_volumes_Å3": {"Sr": 16.4, "S": 3.4, "O": 15.0}}, "structure": {"cell": {"a": 6.6, "b": 7.17, "c": 8.452, "beta": 127.11}, "sites": [["Sr", "4e", 0.179, 0.1614, 0.2797], ["S", "4e", 0.3062, 0.6658, 0.1943], ["O", "4e", 0.1272, 0.6732, 0.6246], ["O", "4e", 0.2059, 0.5151, 0.2484], ["O", "4e", 0.3179, 0.6107, 0.0311], ["O", "4e", 0.4338, 0.2168, 0.1355]], "relaxed_in": "r²SCAN", "starting_structure": "a guess, made by putting other elements into another crystal's structure, and relaxing or resizing it with learned potentials"}, "ground_state": {"method": "r²SCAN", "program": "our DFT code", "energy_above_hull_meV_per_atom": 0, "magnetic_order": "none"}, "run_times": {"this_property": ["Our DFT code, r²SCAN single point with Bader charges (24 atoms, 126 k-points): 21 s on 16 vCPUs (AMD EPYC)."]}}